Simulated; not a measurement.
{"formula": "Ca4RuIr2", "space_group": "C2/m", "property": "Bader charges", "method": {"name": "r²SCAN, with Bader's analysis of the density", "program": "our DFT code", "known_error": "In our tests on over 100 crystals, our DFT code's and VASP's mean charges of an element differed by 0.01 e in the median, and by about 0.3 e at most, in perchlorates, where our DFT code's match a calculation with all the electrons."}, "notes": ["A Bader charge is not an oxidation state: in a salt it's usually smaller, and in an alloy it also counts how the atoms share the space.", "Our own script averages the atoms' charges, and gives any maximum of the density on a bond between two like atoms of a non-metal or metalloid to those atoms.", "Electrons between the atoms, as in an electride, count as an atom's unless the density has a maximum there.", "The values leave out spin–orbit coupling."], "structure": {"cell": {"a": 11.317, "b": 4.992, "c": 7.364, "beta": 129.61}, "sites": [["Ca", "4i", 0.3277, 0, 0.4498], ["Ca", "4i", 0.3406, 0, 0.9754], ["Ru", "2a", 0, 0, 0], ["Ir", "4i", 0.0026, 0, 0.6701]], "relaxed_in": "r²SCAN", "starting_structure": "a guess, made by putting other elements into another crystal's structure, and relaxing or resizing it with learned potentials"}, "values": {"mean_charges_e": {"Ca": 1.28, "Ru": -1.45, "Ir": -1.84}, "mean_basin_volumes_Å3": {"Ca": 14.9, "Ru": 31.7, "Ir": 34.5}}, "ground_state": {"method": "r²SCAN", "program": "our DFT code", "energy_above_hull_meV_per_atom": 2, "magnetic_order": "none"}, "run_times": {"this_property": ["Our DFT code, r²SCAN single point with Bader charges (7 atoms, 560 k-points): 10 s on 16 vCPUs (AMD EPYC)."]}}